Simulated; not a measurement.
{"film": "amorphous InGaZnO₄ of low density (5.24 g/cm³)", "defect": "an added N₂ molecule", "method": "Plane-wave PAW DFT in our DFT code, at the one k-point (¼, ¼, ¼) and at the film's own fixed lattice. r²SCAN found the structures, with the middle of a smooth cutoff at 330 eV in the searches and then at 540 eV. HSE06, DD-PBE0 and HISS are single points at those structures, at 510 eV. DD-PBE0 has 1/ε∞ = 0.307 of exact exchange, by the film's calculated ε∞, and HISS is a double range-separated hybrid. An even number of electrons was relaxed without spin, and then tested for a lower magnetic state in r²SCAN, but not in the hybrids. \"HSE06, relaxed\" is no single point, but has each structure converged again in HSE06. At each charge DFT relaxed starting structures about the site. Where a first round of those gave a form of the wanted sort, with an even number of electrons, a learned potential proposed more. The lowest form of that sort was taken, which needn't be the lowest in the cell. Where hops were searched, it then settled, step by step, into any lower minimum that it reaches with its charge kept, either over less than 0.2 eV or, if that minimum is no hop away, by a way no higher than its lowest hop. The film wasn't annealed about it. Only whole, neutral N₂ was searched. The first starts lay within about 3.5 Å of the chosen O, and were followed wherever they relaxed to. No dispersion correction was added, which would lower a molecule's energy in the film. Its turning and rattling are treated as harmonic vibrations, which is crude in a wide void. A formation energy counts from the free molecule at rest. A site that has no such form, as one that traps nothing, has no value. Two sites that lead to one form count once. Each quantity is over the sites that have it in all the methods shown, if there are at least four, and a method that lacks over a fifth of its sites isn't shown. Any groups are by the metals about the defect's anion, or for a level or a filling about the O that was taken out.", "film's_making": "The film is modelled by 8 cubic, periodic and stoichiometric cells of 168 atoms, with no surface and no hydrogen of their own. A learned potential cooled each from a melt, at 10 K/ps from 1,900 to 700 K, in a swollen box that it then released, which left it less dense, with wider voids. r²SCAN relaxed the cells to zero pressure, though a cube keeps a shear stress of about 1 GPa, and aged them: it put a vacancy (neutral, and +2) or a proton at each O, or a hydride beside each metal atom, relaxed, undid that and relaxed again, and kept any form that was over 0.04 eV lower with no O–O or metal–metal bond. A wider search can still find lower ones. A sputtered or ALD film isn't made so, and its structure may differ.", "known_errors": {"levels": "At 30 sites of ten such defects in three compositions, r²SCAN's search was repeated with up to twice the starts and other random shakes. Of their 55 forms, 51 kept their energy within 0.05 eV. The other four differed by 0.3 to 0.5 eV (20 to 35% of r²SCAN's mean gap), two each way, so a search can miss a lower form. In cells four times as large, relaxed again in r²SCAN at the lower cutoff and with no new search, 55 formation energies moved by 0.13 eV, and 39 levels by 0.12 (root mean squares; both about 9% of that gap). Those of charged added O, of two holes and of two trapped electrons moved by up to 0.5. At the same structures, 16 r²SCAN levels differed in VASP by 0.04 eV, and 47 formation energies by 0.08 (root mean squares; 3 and 6% of that gap)."}, "lab_check": {"levels": "No energy or level of this defect in an amorphous film was compared with a measurement, so those and their trends with composition are unchecked."}, "density_g/cm³": 5.24, "sites": "8 in 8 cells, each an O that was chosen beside its cell's widest void", "of_which_had_their_hops_searched,_and_so_could_settle_lower": 8, "mean_gap_eV": {"r²SCAN": 1.39, "HSE06": 2.52, "DD-PBE0": 3.78, "HISS": 3.4, "HSE06, relaxed": 2.58}, "the formation energy at charge 0, in eV": {"sites": 8, "mean": {"r²SCAN": -0.09, "HSE06": 0.13, "DD-PBE0": 0.11, "HISS": 0.07, "HSE06, relaxed": 0.12}, "standard_deviation": {"r²SCAN": 0.11, "HSE06": 0.15, "DD-PBE0": 0.14, "HISS": 0.12, "HSE06, relaxed": 0.16}, "least": {"r²SCAN": -0.19, "HSE06": -0.01, "DD-PBE0": -0.01, "HISS": -0.03, "HSE06, relaxed": -0.02}, "most": {"r²SCAN": 0.15, "HSE06": 0.43, "DD-PBE0": 0.4, "HISS": 0.34, "HSE06, relaxed": 0.43}}}